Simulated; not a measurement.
{"material": "Pm-3m PbTiO₃(110) on R-3c AlF₃(10-14)", "family": "junctions of semiconductors and insulators", "design": {"substrate": "AlF3", "film": "PbTiO3 Pm-3m", "fit": 1}, "method": "One abrupt interface between two stoichiometric slabs in vacuum, at 0 K, with the film strained to the substrate. Indices are on the axes of each space group's standard setting. Each crystal was relaxed beforehand in r²SCAN+rVV10 in VASP. The learned potential PET-MAD ranked its faces and endings, and with D3 chose the arrangement, and but for magnetic metals and some other magnets set the film's thinning and inner displacements and each slab's far face, which DFT holds as they are. r²SCAN+rVV10 in our DFT code (PAW, 480 eV, dipole correction) relaxed up to 6 Å on each side of the interface, and the same atoms of each slab alone, for up to three pairs of endings. The values are those of the pair with the highest work of separation less the cost of its two cuts, which is the potential's less what the bare slabs gain in DFT. That pair's bare film is then compared, by its shape, with a table, made once beforehand, of the substrates that this library's calculations relaxed for the same cut of its face. Here the most like of them lies clearly above the lowest in a cell that tiles this one, of those with no more paired anions. So the film is also started from that lowest slab, strained to fit, and relaxed and run in the same way as the search's. It ends 0.12 J/m² lower, so the work of separation, the film's bare levels and the dipole are that film's. The field that carries the film's band edges to the interface in the joined cell is still fitted with the search's own film. Band edges are those of the unstrained bulk crystals in HSE06, plus any spin–orbit shift, lined up by the atoms' potentials in each slab's middle, and followed to the interface along any field there. The spin–orbit shifts of PbTiO₃ are HSE06's own, on that build. They're how far the whole zone's edges move, against the mean potential, when the coupling is turned on.", "check_against_measurements": {"summary": "The valence offsets were compared with published measurements on 103 pairs, whatever face was measured, and the conduction offsets on 40, many of them derived from measured gaps. They were 0.91 and 0.93 eV off (root mean square). Half of the valence offsets were within 0.38 eV, but 19 missed by over 1 eV, and the worst by 3.9 eV. Sorted afterwards, those with a face that is said to be made neutral by a partly filled plane, or with a warning of a field, did no better than predicting no change, and those with a gap of over 6 eV were about 1.2 eV off. The work and the dipole are unchecked. About a fifth of the library was added after this comparison: most of its magnets, ordered alloys and semimetals, every crystal of over 24 atoms, and those with Pr, Nd or a noble gas.", "properties": {"valence offset": {"bar": "missed, with a mean error in a change of 0.92 eV, against a bar of 0.35 and 1.76 for predicting no change", "least_change_taken_as_resolved": "0.95 eV"}, "conduction offset": {"bar": "missed, with a mean error in a change of 0.70 eV, against a bar of 0.35 and 1.42 for predicting no change", "least_change_taken_as_resolved": "0.95 eV"}}}, "known_limit": "Our DFT code often warns that a k-mesh, which is shifted off Γ, lacks the crystal's symmetry. For 107 bulk crystals with that warning, the HSE06 gaps were within 0.1 eV of VASP's. Its effect on the slabs is untested.", "warnings": ["Nothing tests how far the two crystals would react in time, or whether this interface could be grown. Other faces, endings or oxygen contents can give very different values."], "caution": "Some of these results are doubtful; see the notes after them.", "substrate": {"formula": "AlF3", "space_group": "R-3c", "lattice_lengths_A": [4.795, 4.795, 12.48], "face": "(10-14)", "cells_in_the_ending": 1, "outer_planes_before_relaxing": "F₂, Al₂F₂ at 1.0 Å, F₂ at 2.0 Å, F₂ at 2.5 Å", "on_the_relaxed_bare_face": "each element's outermost atom lies at a depth of 0.0 Å for F and 1.4 Å for Al", "hse06_gap_eV": 10.75, "r2scan_rvv10_gap_without_spin_orbit_coupling_eV": 9.22, "spin_orbit_coupling_included": false, "bare_ionisation_energy_eV": 14.01, "bare_electron_affinity_eV": 3.27}, "film": {"formula": "PbTiO3", "space_group": "Pm-3m", "lattice_lengths_A": [3.93, 3.93, 3.93], "face": "(110)", "cells_in_the_ending": 1, "outer_planes_before_relaxing": "O, PbTiO at 1.4 Å, O₂ at 2.8 Å (the cut goes through a plane of O₂, and leaves it partly filled, with O)", "on_the_relaxed_bare_face": "each element's outermost atom lies at a depth of 0.0 Å for Pb, 0.9 Å for O and 1.8 Å for Ti", "note": "The lattice lengths are the unstrained crystal's, and the bare levels the strained film's.", "hse06_gap_eV": 2.69, "r2scan_rvv10_gap_without_spin_orbit_coupling_eV": 1.91, "spin_orbit_coupling_included": true, "bare_ionisation_energy_eV": 5.87, "bare_electron_affinity_eV": 3.18}, "fit": "3 cells of PbTiO₃(110) on 2 of AlF₃(10-14), with [1-11] along [20-2-1], in 66.4 Å² and 233 atoms; the film is strained by +1.8% and −0.4% in the plane and −0.4% along its normal", "values": {"valence_offset_eV": 3.94, "conduction_offset_eV": -4.12, "work_of_separation_J_per_m2": 1.55, "shortest_distance_across_A": 1.75, "interface_dipole_eV": -4.2, "alignment": "straddling (type I), with the lower conduction edge in PbTiO₃ and the higher valence edge in PbTiO₃"}, "standard_errors": {}, "definitions": {"valence_offset_eV": "The film's valence edge less the substrate's.", "conduction_offset_eV": "The film's conduction edge less the substrate's.", "work_of_separation_J_per_m2": "The energy to part the interface into two relaxed slabs, with the film still strained.", "shortest_distance_across_A": "The shortest distance between an atom of the substrate and one of the film.", "interface_dipole_eV": "How far joining raises the film's levels against the substrate's, from where a common vacuum level puts them."}, "search": ["the learned potential PET-MAD, with D3's dispersion, relaxed 64 placings of 3 pairs of endings, and has a work of separation of 1.62 J/m² for this one, against its own bare slabs", "AlF₃ ends, before relaxing and in one cell of its face, in F₂, Al₂F₂ at 1.0 Å, F₂ at 2.0 Å, F₂ at 2.5 Å", "PbTiO₃ ends, before relaxing and in one cell of its face, in O, PbTiO at 1.4 Å, O₂ at 2.8 Å (the cut goes through a plane of O₂, and leaves it partly filled, with O)"], "other_endings": ["with AlF₃ ending in F, F at 0.5 Å, Al₂F₂ at 1.5 Å, F₂ at 2.5 Å (the cut goes through a plane of F₂, and leaves it partly filled, with F), the search's own cells rank 0.52 J/m² behind in the same DFT, and that pair was taken no further", "with AlF₃ ending in F₂, Al₂F₂ at 1.5 Å, F₂ at 2.5 Å, F₂ at 3.0 Å, the search's own cells rank 0.59 J/m² behind in the same DFT, and that pair was taken no further"], "bonding": "shortest distance across 1.75 Å (O–Al, the film's atom first); contacts within 1.17 times their covalent radii and 0.7 Å of both atoms' shortest: O–Al 4.5 per nm² at 1.75–1.84 Å, Ti–F 4.5 per nm² at 2.19–2.52 Å, Pb–F 1.5 per nm² at 2.32 Å", "structure": {"cell_A": [[0.0, 6.925, 0.0], [-9.59, 0.0, 0.0], [0.0, 0.0, 53.76]], "symbols": "F F Al Al F F F F F F Al Al F F F F F F Al Al F F F F F F Al Al F F F F F F Al Al F F F F F F Al Al F F F F F F Al Al F F F F F F Al Al F F F F F F Al Al F F F F F F Al Al F F F F F F Al Al F F F F F F Al Al F F F F F F Al Al F F F F F F Al Al F F F F F F Al Al F F F F F F Al Al F F F F O Pb Ti O O O Pb Ti O O O Pb Ti O O O Pb Ti O O O Pb Ti O O O Pb Ti O O O Pb Ti O O O Pb Ti O O O Pb Ti O O O Pb Ti O O O Pb Ti O O O Pb Ti O O O Pb Ti O O O Pb Ti O O O Pb Ti O O O Pb Ti O O O Pb Ti O O O Pb Ti O O O Pb Ti O O O Pb Ti O O O Pb Ti O O", "substrate_atoms": 128, "positions_from_the_learned_potential_A": [[-1.68, 4.71, 6.96], [-3.16, 1.26, 6.98], [-2.44, 1.04, 8.45], [-2.36, 4.5, 8.45], [-1.9, 2.76, 8.55], [-2.89, 6.22, 8.55], [-3.87, 4.08, 9.31], [-0.92, 0.62, 9.31], [-3.39, 1.33, 9.92], [-1.4, 4.8, 9.91], [-9.57, 4.33, 10.88], [-0.02, 0.87, 10.88], [-4.29, 6.07, 10.9], [-0.5, 2.61, 10.9], [-1.47, 0.45, 11.84], [-3.32, 3.91, 11.84], [-0.93, 4.59, 12.39], [-3.86, 1.13, 12.39], [-2.4, 0.71, 13.37], [-2.4, 4.18, 13.37], [-1.91, 2.44, 13.37], [-2.88, 5.91, 13.37], [-3.84, 3.77, 14.37], [-0.96, 0.31, 14.37], [-3.35, 0.98, 14.87], [-1.44, 4.44, 14.87], [0.0, 4.03, 15.87], [-0.0, 0.57, 15.87], [-4.31, 5.76, 15.87], [-0.48, 2.3, 15.87], [-1.44, 0.16, 16.86], [-3.35, 3.63, 16.86], [-0.96, 4.3, 17.36], [-3.84, 0.83, 17.36], [-2.4, 0.43, 18.36], [-2.4, 3.89, 18.36], [-1.91, 2.16, 18.36], [-2.88, 5.62, 18.36], [-3.84, 3.48, 19.35], [-0.96, 0.02, 19.35], [-3.35, 0.69, 19.86], [-1.44, 4.15, 19.86], [0.0, 3.75, 20.85], [-0.0, 0.29, 20.85], [-4.31, 5.48, 20.85], [-0.48, 2.02, 20.85], [-1.42, 6.8, 21.86], [-3.31, 3.32, 21.76], [-0.96, 4.02, 22.35], [-3.82, 0.6, 22.33], [-2.4, 0.16, 23.35], [-2.44, 3.61, 23.28], [-1.87, 1.89, 23.36], [-2.91, 5.34, 23.26], [-3.93, 3.15, 24.15], [-0.97, 6.67, 24.4], [-3.39, 0.4, 24.81], [-1.5, 4.05, 24.77], [-0.19, 3.57, 25.79], [-4.72, 6.82, 25.93], [-4.14, 5.12, 25.81], [-0.64, 1.81, 25.71], [-1.27, 6.48, 27.04], [-3.04, 2.9, 26.39], [-6.47, 4.71, 6.96], [-7.95, 1.26, 6.98], [-7.24, 1.04, 8.45], [-7.15, 4.5, 8.45], [-6.69, 2.76, 8.55], [-7.68, 6.22, 8.55], [-8.67, 4.08, 9.31], [-5.72, 0.62, 9.31], [-8.19, 1.33, 9.92], [-6.2, 4.8, 9.91], [-4.77, 4.33, 10.88], [-4.82, 0.87, 10.88], [-9.09, 6.07, 10.9], [-5.3, 2.61, 10.9], [-6.27, 0.45, 11.84], [-8.12, 3.91, 11.84], [-5.73, 4.59, 12.39], [-8.66, 1.13, 12.39], [-7.19, 0.71, 13.37], [-7.19, 4.18, 13.37], [-6.71, 2.44, 13.37], [-7.68, 5.91, 13.37], [-8.63, 3.77, 14.37], [-5.75, 0.31, 14.37], [-8.15, 0.98, 14.87], [-6.24, 4.44, 14.87], [-4.8, 4.03, 15.87], [-4.8, 0.57, 15.87], [-9.11, 5.76, 15.87], [-5.28, 2.3, 15.87], [-6.24, 0.16, 16.86], [-8.15, 3.63, 16.86], [-5.75, 4.3, 17.36], [-8.63, 0.83, 17.36], [-7.19, 0.43, 18.36], [-7.19, 3.89, 18.36], [-6.71, 2.16, 18.36], [-7.68, 5.62, 18.36], [-8.63, 3.48, 19.35], [-5.75, 0.02, 19.35], [-8.15, 0.69, 19.86], [-6.24, 4.15, 19.86], [-4.8, 3.75, 20.85], [-4.8, 0.29, 20.85], [-9.11, 5.48, 20.85], [-5.28, 2.02, 20.85], [-6.21, 6.77, 21.89], [-8.18, 3.32, 21.94], [-5.75, 3.99, 22.38], [-8.63, 0.55, 22.37], [-7.17, 0.13, 23.39], [-7.15, 3.6, 23.42], [-6.69, 1.87, 23.38], [-7.68, 5.32, 23.4], [-8.56, 3.22, 24.54], [-5.77, 6.59, 24.44], [-8.17, 0.47, 24.88], [-6.19, 3.85, 24.94], [-4.64, 3.35, 25.8], [-0.03, 0.15, 25.89], [-9.05, 5.3, 25.91], [-5.39, 1.63, 25.86], [-6.05, 6.19, 27.11], [-8.62, 0.85, 27.36], [-5.38, 3.8, 46.8], [-6.34, 1.73, 46.37], [-5.97, 4.55, 45.14], [-4.33, 5.7, 45.32], [-6.85, 5.9, 44.17], [-5.2, 3.54, 43.89], [-4.27, 5.51, 42.46], [-7.56, 6.75, 42.69], [-5.98, 1.22, 42.54], [-5.17, 3.48, 41.23], [-6.76, 5.78, 41.23], [-5.97, 1.17, 39.84], [-5.97, 4.63, 39.84], [-4.37, 5.78, 39.84], [-6.76, 5.78, 38.46], [-5.17, 3.48, 38.46], [-4.37, 5.78, 37.08], [-7.56, 0.01, 37.08], [-5.97, 1.17, 37.08], [-5.17, 3.48, 35.69], [-6.76, 5.78, 35.69], [-5.97, 1.17, 34.31], [-5.97, 4.63, 34.31], [-4.37, 5.78, 34.31], [-6.75, 5.8, 32.92], [-5.11, 3.49, 32.96], [-4.48, 5.69, 31.54], [-7.57, 6.85, 31.48], [-5.96, 1.2, 31.67], [-5.27, 3.43, 30.25], [-6.67, 5.94, 30.07], [-6.08, 1.31, 28.57], [-5.91, 4.52, 28.86], [-4.17, 5.51, 29.1], [-5.19, 3.5, 27.52], [-8.58, 1.49, 46.8], [-9.53, 6.35, 46.37], [-9.16, 2.24, 45.14], [-7.52, 3.4, 45.32], [-0.46, 3.59, 44.17], [-8.39, 1.23, 43.89], [-7.46, 3.2, 42.46], [-1.16, 4.44, 42.69], [-9.18, 5.84, 42.54], [-8.36, 1.17, 41.23], [-0.37, 3.48, 41.23], [-9.16, 5.78, 39.84], [-9.16, 2.32, 39.84], [-7.56, 3.48, 39.84], [-0.37, 3.48, 38.46], [-8.36, 1.17, 38.46], [-7.56, 3.48, 37.08], [-1.17, 4.63, 37.08], [-9.16, 5.78, 37.08], [-8.36, 1.17, 35.69], [-0.37, 3.48, 35.69], [-9.16, 5.78, 34.31], [-9.16, 2.32, 34.31], [-7.56, 3.48, 34.31], [-0.4, 3.52, 32.94], [-8.4, 1.22, 32.89], [-7.67, 3.29, 31.52], [-1.28, 4.57, 31.53], [-9.13, 5.86, 31.52], [-8.24, 1.24, 30.12], [-0.28, 3.48, 30.22], [-9.18, 5.49, 28.84], [-9.36, 2.26, 28.88], [-7.53, 3.59, 28.79], [-0.31, 3.52, 27.54], [-2.19, 6.11, 46.8], [-3.14, 4.04, 46.37], [-2.77, 6.86, 45.14], [-1.13, 1.09, 45.32], [-3.66, 1.28, 44.17], [-2.0, 5.85, 43.89], [-1.07, 0.9, 42.46], [-4.36, 2.13, 42.69], [-2.78, 3.53, 42.54], [-1.97, 5.78, 41.23], [-3.57, 1.17, 41.23], [-2.77, 3.48, 39.84], [-2.77, 0.01, 39.84], [-1.17, 1.17, 39.84], [-3.57, 1.17, 38.46], [-1.97, 5.78, 38.46], [-1.17, 1.17, 37.08], [-4.37, 2.32, 37.08], [-2.77, 3.48, 37.08], [-1.97, 5.78, 35.69], [-3.57, 1.17, 35.69], [-2.77, 3.48, 34.31], [-2.77, 0.01, 34.31], [-1.17, 1.17, 34.31], [-3.51, 1.22, 32.93], [-1.95, 5.86, 32.86], [-1.15, 1.0, 31.62], [-4.45, 2.26, 31.6], [-2.78, 3.53, 31.48], [-1.78, 5.72, 30.01], [-3.69, 1.14, 30.11], [-2.87, 3.47, 28.65], [-2.92, 0.03, 28.88], [-1.25, 1.27, 28.96], [-3.8, 0.46, 27.4]], "relaxed_positions_A": [[-1.68, 4.71, 6.96], [-3.16, 1.26, 6.98], [-2.44, 1.04, 8.45], [-2.36, 4.5, 8.45], [-1.9, 2.76, 8.55], [-2.89, 6.22, 8.55], [-3.87, 4.08, 9.31], [-0.92, 0.62, 9.31], [-3.39, 1.33, 9.92], [-1.4, 4.8, 9.91], [-9.57, 4.33, 10.88], [-0.02, 0.87, 10.88], [-4.29, 6.07, 10.9], [-0.5, 2.61, 10.9], [-1.47, 0.45, 11.84], [-3.32, 3.91, 11.84], [-0.93, 4.59, 12.39], [-3.86, 1.13, 12.39], [-2.4, 0.71, 13.37], [-2.4, 4.18, 13.37], [-1.91, 2.44, 13.37], [-2.88, 5.91, 13.37], [-3.84, 3.77, 14.37], [-0.96, 0.31, 14.37], [-3.35, 0.98, 14.87], [-1.44, 4.44, 14.87], [0.0, 4.03, 15.87], [0.0, 0.57, 15.87], [-4.31, 5.76, 15.87], [-0.48, 2.3, 15.87], [-1.44, 0.16, 16.86], [-3.35, 3.63, 16.86], [-0.96, 4.3, 17.36], [-3.84, 0.83, 17.36], [-2.4, 0.43, 18.36], [-2.4, 3.89, 18.36], [-1.91, 2.16, 18.36], [-2.88, 5.62, 18.36], [-3.84, 3.48, 19.35], [-0.96, 0.02, 19.35], [-3.35, 0.69, 19.86], [-1.44, 4.15, 19.86], [0.0, 3.75, 20.85], [0.0, 0.29, 20.85], [-4.31, 5.48, 20.85], [-0.48, 2.02, 20.85], [-1.43, 6.82, 21.85], [-3.32, 3.33, 21.76], [-0.96, 4.03, 22.34], [-3.84, 0.58, 22.34], [-2.41, 0.16, 23.34], [-2.44, 3.62, 23.27], [-1.91, 1.9, 23.34], [-2.93, 5.35, 23.25], [-3.93, 3.18, 24.14], [-1.0, 6.65, 24.38], [-3.38, 0.4, 24.81], [-1.49, 4.04, 24.77], [-0.18, 3.56, 25.78], [-4.75, 6.83, 25.9], [-4.14, 5.14, 25.81], [-0.63, 1.81, 25.66], [-1.35, 6.46, 27.02], [-3.04, 2.91, 26.36], [-6.47, 4.71, 6.96], [-7.95, 1.26, 6.98], [-7.24, 1.04, 8.45], [-7.15, 4.5, 8.45], [-6.69, 2.76, 8.55], [-7.68, 6.22, 8.55], [-8.67, 4.08, 9.31], [-5.72, 0.62, 9.31], [-8.19, 1.33, 9.92], [-6.2, 4.8, 9.91], [-4.77, 4.33, 10.88], [-4.82, 0.87, 10.88], [-9.09, 6.07, 10.9], [-5.3, 2.61, 10.9], [-6.27, 0.45, 11.84], [-8.12, 3.91, 11.84], [-5.73, 4.59, 12.39], [-8.66, 1.13, 12.39], [-7.19, 0.71, 13.37], [-7.19, 4.18, 13.37], [-6.71, 2.44, 13.37], [-7.68, 5.91, 13.37], [-8.63, 3.77, 14.37], [-5.75, 0.31, 14.37], [-8.15, 0.98, 14.87], [-6.24, 4.44, 14.87], [-4.8, 4.03, 15.87], [-4.8, 0.57, 15.87], [-9.11, 5.76, 15.87], [-5.28, 2.3, 15.87], [-6.24, 0.16, 16.86], [-8.15, 3.63, 16.86], [-5.75, 4.3, 17.36], [-8.63, 0.83, 17.36], [-7.19, 0.43, 18.36], [-7.19, 3.89, 18.36], [-6.71, 2.16, 18.36], [-7.68, 5.62, 18.36], [-8.63, 3.48, 19.35], [-5.75, 0.02, 19.35], [-8.15, 0.69, 19.86], [-6.24, 4.15, 19.86], [-4.8, 3.75, 20.85], [-4.8, 0.29, 20.85], [-9.11, 5.48, 20.85], [-5.28, 2.02, 20.85], [-6.23, 6.8, 21.88], [-8.18, 3.33, 21.93], [-5.76, 4.01, 22.36], [-8.62, 0.54, 22.36], [-7.19, 0.13, 23.4], [-7.16, 3.61, 23.41], [-6.72, 1.87, 23.39], [-7.69, 5.32, 23.39], [-8.54, 3.24, 24.56], [-5.79, 6.58, 24.42], [-8.2, 0.44, 24.87], [-6.18, 3.87, 24.91], [-4.66, 3.36, 25.79], [-0.08, 0.12, 25.87], [-9.08, 5.29, 25.92], [-5.37, 1.64, 25.78], [-6.09, 6.23, 27.03], [-8.7, 0.82, 27.31], [-5.37, 3.75, 46.77], [-6.32, 1.68, 46.34], [-5.96, 4.5, 45.11], [-4.32, 5.65, 45.29], [-6.84, 5.84, 44.14], [-5.18, 3.48, 43.87], [-4.26, 5.46, 42.43], [-7.55, 6.7, 42.66], [-5.97, 1.17, 42.51], [-5.16, 3.42, 41.2], [-6.75, 5.73, 41.2], [-5.95, 1.11, 39.82], [-5.95, 4.58, 39.82], [-4.36, 5.73, 39.82], [-6.75, 5.73, 38.43], [-5.16, 3.42, 38.43], [-4.36, 5.73, 37.05], [-7.55, -0.04, 37.05], [-5.95, 1.11, 37.05], [-5.16, 3.42, 35.66], [-6.75, 5.73, 35.66], [-5.95, 1.11, 34.28], [-5.95, 4.58, 34.28], [-4.36, 5.73, 34.28], [-6.73, 5.75, 32.88], [-5.11, 3.44, 32.93], [-4.38, 5.6, 31.47], [-7.53, 6.8, 31.47], [-5.97, 1.19, 31.61], [-5.26, 3.44, 30.24], [-6.68, 5.94, 30.01], [-5.95, 1.2, 28.65], [-5.9, 4.47, 28.84], [-4.16, 5.52, 29.02], [-5.2, 3.47, 27.51], [-8.57, 1.44, 46.77], [-9.52, 6.29, 46.34], [-9.15, 2.19, 45.11], [-7.51, 3.34, 45.29], [-0.45, 3.54, 44.14], [-8.38, 1.18, 43.87], [-7.45, 3.15, 42.43], [-1.15, 4.39, 42.66], [-9.16, 5.78, 42.51], [-8.35, 1.11, 41.2], [-0.36, 3.42, 41.2], [-9.15, 5.73, 39.82], [-9.15, 2.27, 39.82], [-7.55, 3.42, 39.82], [-0.36, 3.42, 38.43], [-8.35, 1.11, 38.43], [-7.55, 3.42, 37.05], [-1.16, 4.58, 37.05], [-9.15, 5.73, 37.05], [-8.35, 1.11, 35.66], [-0.36, 3.42, 35.66], [-9.15, 5.73, 34.28], [-9.15, 2.27, 34.28], [-7.55, 3.42, 34.28], [-0.39, 3.49, 32.94], [-8.39, 1.17, 32.87], [-7.61, 3.24, 31.52], [-1.24, 4.53, 31.52], [-9.11, 5.79, 31.5], [-8.31, 1.2, 30.1], [-0.28, 3.45, 30.2], [-9.16, 5.47, 28.82], [-9.32, 2.24, 28.86], [-7.56, 3.56, 28.82], [-0.33, 3.49, 27.52], [-2.17, 6.06, 46.77], [-3.13, 3.98, 46.34], [-2.76, 6.81, 45.11], [-1.12, 1.03, 45.29], [-3.65, 1.23, 44.14], [-1.99, 5.79, 43.87], [-1.06, 0.84, 42.43], [-4.35, 2.08, 42.66], [-2.77, 3.47, 42.51], [-1.96, 5.73, 41.2], [-3.56, 1.11, 41.2], [-2.76, 3.42, 39.82], [-2.76, -0.04, 39.82], [-1.16, 1.11, 39.82], [-3.56, 1.11, 38.43], [-1.96, 5.73, 38.43], [-1.16, 1.11, 37.05], [-4.36, 2.27, 37.05], [-2.76, 3.42, 37.05], [-1.96, 5.73, 35.66], [-3.56, 1.11, 35.66], [-2.76, 3.42, 34.28], [-2.76, -0.04, 34.28], [-1.16, 1.11, 34.28], [-3.53, 1.16, 32.89], [-1.95, 5.79, 32.85], [-1.1, 0.94, 31.55], [-4.41, 2.21, 31.58], [-2.78, 3.49, 31.47], [-1.76, 5.72, 30.02], [-3.71, 1.13, 30.05], [-2.8, 3.41, 28.61], [-2.88, 0.01, 28.78], [-1.27, 1.28, 28.94], [-3.83, 0.51, 27.37]], "largest_force_eV_per_A": 0.089}, "notes_on_the_results": {"warnings": ["PbTiO₃'s bare levels, and so the dipole, are those of its partly filled plane, and may be far from a real surface's. So may the line-up, where the crystals hardly bond.", "The joined cell has rearranged, moving an atom of F in AlF₃ by 2.3 Å and an atom of O in PbTiO₃ by 2.9 Å, and another search could end elsewhere.", "Alone, the slab of PbTiO₃ has rearranged, moving an atom of Pb by 2.3 Å. Its bare levels are that slab's, and the work is measured against it.", "The joined cell is the search's own, and wasn't started again from the lower bare film, so it may not be the lowest. A lower one would have a higher work, and could have another line-up and dipole.", "The comparison with measurements had each search's own bare slabs and joined cell, so it doesn't test a work that is found this way.", "The comparison with measurements had no search of the whole zone, and took every spin–orbit shift from r²SCAN, so it doesn't test how the edges of PbTiO₃ are found here."]}, "run_times": ["structure search with the learned potential PET-MAD and D3 (233 atoms): 1,588 s on 16 vCPUs (AMD EPYC).", "r²SCAN+rVV10 potentials and edges of a bulk crystal in our DFT code, 2 runs (5 to 8 atoms): 7 to 9 s each on 16 vCPUs (AMD EPYC).", "HSE06 band edges of a bulk crystal in our DFT code, 2 runs (5 to 8 atoms): 5 to 10 s each on 16 vCPUs (AMD EPYC, Intel Xeon).", "r²SCAN+rVV10 relaxation of a slab in our DFT code, 7 runs (105 to 233 atoms): 80 to 941 s each on 16 vCPUs (AMD EPYC, Intel Xeon).", "r²SCAN+rVV10 single point of a slab in our DFT code, 7 runs (105 to 233 atoms): 49 to 343 s each on 16 vCPUs (AMD EPYC, Intel Xeon).", "r²SCAN+rVV10 relaxation of the film that starts from the table's slab in our DFT code (105 atoms): 456 s on 16 vCPUs (Intel Xeon).", "r²SCAN+rVV10 single point of the film that starts from the table's slab in our DFT code (105 atoms): 68 s on 16 vCPUs (Intel Xeon).", "HSE06 band edges of AlF₃, at listed points and over the zone, in our DFT code (8 atoms): 11 s on 16 vCPUs (AMD EPYC).", "HSE06 band edges of PbTiO₃, at listed points and over the zone, in our DFT code (5 atoms): 7 s on 16 vCPUs (AMD EPYC).", "HSE06 band edges of PbTiO₃ over the zone, without and with spin–orbit coupling, each started from r²SCAN, in our DFT code (5 atoms): 71 s on 16 vCPUs (Intel Xeon)."]}